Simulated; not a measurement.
{"reaction": "AlH(CH3)Cl + HCl → AlHCl2 + CH4", "what": "Protolysis in the gas: the Cl of HCl takes the place of CH3 on Al, and that leaves with its H.", "about": "One reaction of two uncharged molecules in the gas. The first is a precursor for atomic layer or chemical vapour deposition, a fragment of one or the product of its earlier exchanges, and the other a co-reactant, etchant, by-product or radical that it may meet. Such reactions run where doses overlap, and are only analogues of those on a surface. The reaction was listed by rule, so the same pair may react faster in another way, and its molecules may never have been made. Each is taken as a monomer, though some, such as BH3 and many of Al's, dimerise. Formulas show which atoms are joined, and no multiple bonds.", "method": {"program": "PySCF 2.15.1, in Gaussian basis sets with density fitting. Elements beyond Kr have scalar-relativistic core potentials, and lighter ones no relativity.", "search": "The learned potential OrbMol-v2 searched each molecule's shapes, conformers and spins. It sought the path from random guesses with the bonds half made, and by drawing the free molecules together, and followed each saddle down on both sides. Isomers of one complex are taken to interconvert freely.", "structures": "The lowest few forms of each molecule and the lowest path's saddles were relaxed in ωB97X-D3(BJ), in def2-TZVP with def2-SVP on C and H. So were that path's intermediates, and the reactants' complex and the deepest one where the potential binds them by over 34 kJ/mol, in one whole spin. That functional also gave the harmonic vibrations (by finite differences), the dipoles, the Mayer bond orders and the Hirshfeld charges, whose free atoms are spherical, spin-restricted Hartree–Fock ones.", "energies": "Single points on those structures in def2-TZVPD, with no counterpoise correction. ωB97M-V is the main method, and each molecule has the spin that is lowest in it. Open shells are unrestricted, and so is a singlet saddle, pair's complex or molecule with a partly filled d shell, where ωB97X-D3(BJ) finds that lower. Those states were tested for stability only in that functional, from which the others start. The d⁰ molecules of Cr, Ru and Os were tested too, unless a doubt says otherwise, but are taken as open shells only where all four functionals prefer that by 8 kJ/mol or more, since exact exchange favours it. Other singlet molecules are restricted and untested. r²SCAN has no exact exchange, and usually puts barriers too low. Spin–orbit coupling is left out, but for the levels of free O, OH and halogen atoms, which are from separate first-order PBE0 runs in our DFT code.", "CCSD(T)": "On restricted Hartree–Fock orbitals with a frozen core, in def2-TZVPP, plus MP2's change on going to def2-QZVPP. It isn't extrapolated to a complete basis. Transition metals' outer s and p shells, and the d shells of Ga to Br and In to I, are correlated in these valence bases with no counterpoise correction, which overbinds their saddles and complexes (by up to 26 kJ/mol, or 39%, in a few tests in MP2).", "thermal_terms": "Ideal gases at 1 bar, of rigid rotors with unscaled harmonic vibrations, each in one conformer. The entropy of modes under about 100 cm⁻¹ is damped by Grimme's formula. All the methods share these terms.", "rates": "Transition-state theory from the free reactants over each saddle, with Eckart's tunnelling. That is in series with their meeting, as hard spheres 5 Å across, and with the products' parting, by detailed balance with such a meeting (or for a single product, with its falling apart at kT/h). They're forward rates, in the limit of high pressure, with any complex in a steady state. An error of 10 kJ/mol changes one eightfold at 300 °C. The shared entropies' error can be tenfold too, and isn't in the spread."}, "known_errors": ["Against measurements on small molecules, ωB97M-V missed three of our five marks. Its reaction enthalpies are off by 7 kJ/mol on average (8%) in 27 cases with no transition metal, which passed, and by 20 (24%) in 14 with one, which missed. Its 16 rates of abstraction are off threefold on average, which passed. Its 12 other rates are off twentyfold, and their changes between like cases by 106%, which missed. The worst are its only two of transition metals: Ti(NMe2)4 with NH3 is ten million times too slow, for no known reason, and Fe(CO)4 with H2, which changes spin, 20,000 times too fast. Its 20 activation energies are off by 7 kJ/mol (42%), which missed. In that order CCSD(T), which lacks that Ti case, is off by 6%, 16%, elevenfold, eightfold and 21%. Four more cases have no calculated rate. Nearly all the rates are of silanes and germanes, and none is of Mo, W, Ru, Rh or Ir, nor of an exchange between centres, a silylation, an addition to an oxo or a transfer of O.", "In 47 random cases with a rate, most of them small, a separate search from other random starts gave one over ten times higher in 1 (2%), by 300,000 times, and over ten times lower in 2.", "DFT refines only the potential's lowest saddle for a stage, unless that fails. "], "molecules": {"AlH(CH3)Cl": {"spin": "singlet", "reacting_bonds": ["Al–C 1.94 Å, order 1.10"], "charges_e": ["Al +0.55"], "dipole_D": 1.95, "symmetry_number": 1}, "HCl": {"spin": "singlet", "reacting_bonds": ["H–Cl 1.28 Å, order 0.99"], "dipole_D": 1.26, "symmetry_number": 1}, "AlHCl2": {"spin": "singlet", "reacting_bonds": ["Al–Cl 2.08 Å, order 1.23"], "charges_e": ["Al +0.54"], "dipole_D": 1.08, "symmetry_number": 2}, "CH4": {"spin": "singlet", "reacting_bonds": ["H–C 1.10 Å, order 1.00"], "dipole_D": 0.0, "symmetry_number": 12}}, "reaction_enthalpy_at_298_K_kJ_mol": {"ωB97M-V": -152.2, "PW6B95-D3(BJ)": -156.1, "PBE0-D3(BJ)": -151.3, "r²SCAN-D4": -157.4, "CCSD(T)": -154.8, "range": "6.1 kJ/mol, 4% of their mean size", "signs": "agree"}, "of_which_zero_point_kJ_mol": 11.1, "reaction_entropy_at_298_K_J_mol_K": -19.9, "ωB97M-V_reaction_free_energy_at_1_bar_kJ_mol": {"100 °C": -145.0, "200 °C": -143.2, "300 °C": -141.2, "400 °C": -139.0}, "paths": [{"whole_spin": "singlet", "tries": 192, "path": "The lowest found. A lower one may exist.", "stages": [{"saddle_between": "the reactants' complex and the products' complex, by descents in DFT", "imaginary_mode_cm-1": "786i", "enthalpy_over_the_free_reactants_at_298_K_kJ_mol": {"ωB97M-V": 9.1, "PW6B95-D3(BJ)": 4.0, "PBE0-D3(BJ)": -6.6, "r²SCAN-D4": -12.7, "CCSD(T)": 13.4, "range": "26.1 kJ/mol, 285% of their mean size", "signs": "differ"}, "of_which_zero_point_kJ_mol": 2.7, "entropy_at_298_K_J_mol_K": -144.7, "parting": ["Al–C 2.02 Å, order 0.84", "H–Cl 1.43 Å, order 0.62"], "forming": ["Al–Cl 2.41 Å, order 0.52", "H–C 1.65 Å, order 0.21"], "charge_on_the_first_reactants_atoms_e": -0.07, "structure_Å": "Al 0.00 0.00 0.00; C 0.35 1.01 -1.72; H -0.54 1.01 -2.36; H 1.08 0.28 -2.14; H 0.87 1.98 -1.85; Cl 1.76 -0.68 0.93; H -1.32 -0.85 0.07; Cl -0.44 2.17 0.95; H -0.01 1.90 -0.39"}], "lowest_complexes_found": [{"what": "the reactants' complex", "enthalpy_over_the_free_reactants_at_298_K_kJ_mol": {"ωB97M-V": -28.1, "PW6B95-D3(BJ)": -28.2, "PBE0-D3(BJ)": -29.8, "r²SCAN-D4": -29.6, "range": "1.7 kJ/mol, 6% of their mean size", "signs": "agree"}, "entropy_at_298_K_J_mol_K": -119.8, "parting": ["Al–C 1.94 Å, order 1.09", "H–Cl 1.29 Å, order 0.93"], "forming": ["Al–Cl 2.62 Å, order 0.31", "H–C 3.96 Å, order 0.00"], "charge_on_the_first_reactants_atoms_e": -0.21}]}], "rates": {"°C": [100, 200, 300, 400], "log10_rate_constant_cm3_per_molecule_and_s": {"ωB97M-V": [-15.1, -14.7, -14.4, -14.1], "PW6B95-D3(BJ)": [-14.4, -14.1, -13.9, -13.7], "PBE0-D3(BJ)": [-13.0, -13.0, -13.0, -13.0], "r²SCAN-D4": [-12.2, -12.4, -12.5, -12.5], "CCSD(T)": [-15.7, -15.1, -14.8, -14.5], "range": [3.5, 2.7, 2.3, 2.0]}, "ωB97M-V_log10_chance_per_collision": [-5.7, -5.4, -5.1, -4.9], "ωB97M-V_limited_at_300_°C_by": "a saddle", "ωB97M-V_tunnelling_factor_at_the_highest_saddle": [1.4, 1.3, 1.2, 1.1]}, "run_times": ["search over shapes, conformers and spins, with the learned potential OrbMol-v2, 4 runs (2 to 7 atoms): 9 to 19 s each on 4 vCPUs (AMD EPYC, Intel Xeon).", "ωB97X-D3(BJ) relaxations and vibrations, and single points in four functionals, in PySCF, 4 runs (2 to 7 atoms): 8 to 58 s each on 4 vCPUs (AMD EPYC).", "search for a reaction's path, with the learned potential OrbMol-v2, 2 runs (9 atoms): 165 to 289 s each on 16 vCPUs (AMD EPYC).", "ωB97X-D3(BJ) saddle search and vibrations, and single points in four functionals, in PySCF (9 atoms): 1,036 s on 4 vCPUs (Intel Xeon).", "ωB97X-D3(BJ) relaxation of a complex, its vibrations, and single points in four functionals, in PySCF (9 atoms): 382 s on 4 vCPUs (Intel Xeon).", "CCSD(T) in a triple-zeta basis, and MP2 in that and a quadruple-zeta one, in PySCF (9 atoms): 141 s on 8 vCPUs (AMD EPYC).", "CCSD(T) in a triple-zeta basis, and MP2 in that and a quadruple-zeta one, in PySCF, 4 runs (2 to 7 atoms): 4 to 56 s each on 4 vCPUs (AMD EPYC)."]}